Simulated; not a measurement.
{"formula": "Au3O4", "space_group": "P2_1/c", "property": "Bader charges", "method": {"name": "r²SCAN, with Bader's analysis of the density", "program": "our DFT code", "known_error": "In our tests on over 100 crystals, our DFT code's and VASP's mean charges of an element differed by 0.01 e in the median, and by about 0.3 e at most, in perchlorates, where our DFT code's match a calculation with all the electrons."}, "notes": ["Sites are numbered by element in the order of the structure's list, and are given only where an element's atoms differ by 0.05 e or more.", "A Bader charge is not an oxidation state: in a salt it's usually smaller, and in an alloy it also counts how the atoms share the space.", "Our own script averages the atoms' charges, and gives any maximum of the density on a bond between two like atoms of a non-metal or metalloid to those atoms.", "Electrons between the atoms, as in an electride, count as an atom's unless the density has a maximum there.", "The values leave out spin–orbit coupling.", "The remaining notes are on the crystal's structure and ground state.", "Without a U, r²SCAN can turn an insulating oxide or halide with moments into a metal.", "r²SCAN can give a metal moments that are too large, or that the real one lacks, and can choose the wrong order."], "caution": "The crystal's structure or ground state is in some doubt; see the notes after the results.", "values": {"mean_charges_e": {"Au": 1.1, "O": -0.83}, "charges_of_unlike_sites_e": {"Au1": 1.16, "Au2": 1.07}, "mean_basin_volumes_Å3": {"Au": 17.6, "O": 11.3}}, "structure": {"cell": {"a": 3.938, "b": 9.097, "c": 5.691, "beta": 106.13}, "sites": [["Au", "2a", 0, 0, 0], ["Au", "4e", 0.283, 0.1374, 0.5524], ["O", "4e", 0.0629, 0.19, 0.8318], ["O", "4e", 0.4485, 0.0456, 0.2704]], "relaxed_in": "r²SCAN", "starting_structure": "a guess, made by putting other elements into another crystal's structure, and relaxing or resizing it with learned potentials"}, "ground_state": {"method": "r²SCAN", "program": "our DFT code", "energy_above_hull_meV_per_atom": 50, "magnetic_order": "ferromagnetic", "kind_of_order_is_decided_in_this_method": false}, "notes_on_the_results": {"notes": ["The remaining notes are on the crystal's structure and ground state.", "The magnetic order is undecided, since the lowest states are too close to rank with confidence."]}, "run_times": {"this_property": ["Our DFT code, r²SCAN single point with Bader charges (14 atoms, 462 k-points, spin-polarised): 76 s on 16 vCPUs (AMD EPYC)."]}}